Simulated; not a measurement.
{"formula": "Ag5Si2S7", "space_group": "Cc", "property": "orbital make-up of the electronic states", "method": {"name": "r²SCAN, with Löwdin's projections of the states", "program": "our DFT code", "known_error": "In our tests on 61 crystals, our DFT code and VASP agreed within 0.05 eV on a centre and 1 point on a share nine times in ten, but another choice of orbitals often changes a share by 10 to 60% of itself, and typically moves a centre by 0.1 eV, or by 0.3 for an early metal's d and 0.7 for a metal's p."}, "notes": ["Our DFT code projects the states on free atoms' orbitals, made orthogonal by Löwdin's method, and our own script averages over energy, so counts and shares are approximate.", "A shell's centre is the mean energy of the middle 80% of its filled states, over all its element's atoms, and its marks are the means around their 10% and 90% points. Its count includes its share of the bonds, so a formally empty shell has one too.", "Energies are from the Fermi level, and states are counted down to −12 eV, or −17 for Si 3p and S 3p. A shell may have gaps between its marks, so its centre is a mean and needn't be a level. Weight in a distant band can pull a mark far out, and the centre too.", "Densities of states are of both spins, and are converged to about 5%, except beside narrow peaks and in dips. Those at the Fermi level are averaged over about 0.1 eV, so beside a steep edge they take in its tail.", "The rest of the states lies in shells that aren't named, such as most elements' outer s, or in no orbital, as between the atoms. Most metals' empty p shells aren't projected on, so their neighbours' counts and shares take in part of that weight."], "structure": {"cell": {"a": 17.127, "b": 6.674, "c": 10.499, "beta": 91.34}, "sites": [["Ag", "4a", 0, 0.0963, 0], ["Ag", "4a", 0.0598, 0.3024, 0.3559], ["Ag", "4a", 0.2178, 0.3186, 0.0548], ["Ag", "4a", 0.2817, 0.1905, 0.4388], ["Ag", "4a", 0.4302, 0.1672, 0.165], ["Si", "4a", 0.1371, 0.1766, 0.7058], ["Si", "4a", 0.3463, 0.3284, 0.767], ["S", "4a", 0.0472, 0.3143, 0.8088], ["S", "4a", 0.1087, 0.1256, 0.1632], ["S", "4a", 0.1603, 0.3285, 0.5356], ["S", "4a", 0.242, 0.1666, 0.8359], ["S", "4a", 0.3147, 0.369, 0.2363], ["S", "4a", 0.389, 0.1864, 0.6027], ["S", "4a", 0.4248, 0.2936, 0.923]], "relaxed_in": "r²SCAN", "starting_structure": "a guess, made by putting other elements into another crystal's structure, and relaxing or resizing it with learned potentials"}, "values": {"filled_shells": {"Ag 4d": {"electrons_per_atom": 9.8, "centre_eV": -3.07, "lower_mark_eV": -4.4, "upper_mark_eV": -1.3}, "Si 3p": {"electrons_per_atom": 2.2, "centre_eV": null, "lower_mark_eV": null, "upper_mark_eV": -2.0}, "S 3p": {"electrons_per_atom": 4.8, "centre_eV": -3.05, "lower_mark_eV": -5.8, "upper_mark_eV": -0.4}}, "states_at_the_fermi_level_per_eV_per_atom": 0.71, "mean_states_per_eV_per_atom_in_ranges_from_the_fermi_level": {"−1.5 to 0 eV": 0.81, "−0.3 to 0 eV": 0.85, "0 to 0.3 eV": 0.24, "0 to 1.5 eV": 0.048}, "shares_at_the_fermi_level_percent": {"S 3p": 66, "Ag 4d": 29, "Si 3p": 1, "the rest": 3}, "states_at_the_fermi_level_per_eV_per_atom_of_its_element": {"Ag 4d": 0.58, "Si 3p": 0.054, "S 3p": 0.95}}, "ground_state": {"method": "r²SCAN", "program": "our DFT code", "energy_above_hull_meV_per_atom": 20, "magnetic_order": "none"}, "notes_on_the_results": {"notes": ["Part of Si 3p lies far down, among the s bands, which pull its lower mark down to −13.1 eV, and can pull its centre too, which comes out at −7.10 eV, so neither is given as a value.", "Within 1.5 eV of the Fermi level the density of states, per eV and atom and averaged over about 0.1 eV, is highest (0.95) at −0.45 eV. Within 1.5 eV of the Fermi level it is lowest (0.000) at +1.25 eV.", "The remaining notes are on the crystal's structure and ground state.", "The ground state's Fermi level lies about 0.2 eV below a gap of about 2.0 eV, with 2 holes between them for every 28 atoms."]}, "run_times": {"this_property": ["Our DFT code, r²SCAN single point with density of states (28 atoms, 144 k-points, 847-point k-mesh for the density of states): 6.5 min on 16 vCPUs (AMD EPYC)."]}}